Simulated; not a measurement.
{"property": "local vibrational modes of a defect", "host": "wurtzite ZnO", "formula": "ZnO", "defect": "Ag on a site of Zn paired with Na on a site of Zn", "symbol": "Ag_Zn–Na_Zn", "charge": "0", "space_group_of_the_host": "P6_3mc", "series": ["Local modes of Na on a site of Zn paired with another defect, in wurtzite ZnO", "Local modes of Ag_Zn–Na_Zn in wurtzite ZnO, by charge", "Local modes of Ag_Zn–Na_Zn(0) across hosts"], "method": "Every value is calculated by DFT, and not measured, in the plane-wave PAW program VASP 6.6.1, and is in the meta-GGA r²SCAN unless it's under another method's name. The cell has 72 sites, on the lattice of r²SCAN in our DFT code, with one mean-value k-point, a cutoff of 500 eV and the PAW files Ag_sv_GW, Na_pv, O_GW_new and Zn_GW. Each run began with a rough one in PBEsol. The form and spin that it starts from were the lowest at this charge in HSE06, in a search of many sites, shapes and spins in our DFT code, on an earlier build, in which this charge is stable for some Fermi levels. That leaves out states whose carrier spreads into the host's bands. Such a search misses a lower form in about 4% of cases. r²SCAN relaxed that start, and moved the light atom (Na#1) by ±0.02 Å along three axes. The other force constants began as the perfect supercell's in r²SCAN, with guessed springs for new bonds. Those that a local mode needs were then calculated, by further moves along it, until at least 95% of it lay along calculated moves. That analysis is by our own code. To compare methods, the screened hybrid HSE06 and the GGAs PBEsol and RPBE were each set to relax the defect in that cell, and to move one light atom there along its stiffest axis. All keep that one lattice. Each method's own would change its values. There is no dispersion term, spin–orbit coupling, temperature or zero-point expansion of the lattice.", "lab_check": "For modes of heavier atoms, r²SCAN passed a check against 45 measured lines in semiconductors, with none in an oxide. It found no mode for one. Its harmonic values of the rest were 2.0% off on average and 9% at worst, and its changes between defects in one host were 8% off, with the right sign in 269 of the 270 that were over 3%. HSE06 was about 2% off, and PBEsol and RPBE 3 to 4% too low. Over both H and heavier atoms, 45 isotope shifts were 4.6% off. Most of the measured lines were read in abstracts, reviews and tables, and no mode in a gap of the host's bands was among them.", "known_error": "In 95 defects in oxides, nitrides and other crystals with wide gaps, a cell of about twice this size changed local modes by 0.5% on average and 2.6% at most, but for one that relaxed otherwise. A 2×2×2 k-mesh changed those of about 120 defects by 0.2% on average and 3% at most. Harder PAW files at 950 eV changed 115 defects' modes by 0.5% on average and 7% at most. Moving every atom changed three defects' by at most 0.2%. A mode near a band's edge can count as local in one cell and not in another, and one can be missed if it's weakly localised, above all in a gap, or if it lies mostly on a displaced neighbour. Under 1,000 cm⁻¹ HSE06's values, which come from its forces, are now and then rough. ", "definitions": "A local mode here lies outside the perfect crystal's phonon bands (over 1% above their top, or in a gap and 2.5% clear of them), and has at least 30% of its kinetic energy on the light atoms and their neighbours. The defect's other atoms may have modes of their own, which are given apart, and only where they were calculated and lie over 2% above the bands. The point group is that of the atoms within about 3 Å of the defect, to 0.05 Å. Modes that it makes degenerate are given as one, at their mean, since the cell's shape and its k-points can split them, and can lower the point group too. Wavenumbers are harmonic unless they're called anharmonic, and are for each element's commonest isotope. Whether a mode shows in infrared absorption or Raman scattering isn't calculated. A light atom's force constants and own wavenumbers are with every other atom held, along its three principal axes, and aren't lines of a spectrum. Its quartiles are those of the wavenumbers among which its kinetic energy along that axis is shared once all atoms move. Inside the host's bands these are rough, since they rest mostly on the perfect crystal's force constants, and are no sharp lines. A small v is a vacancy.", "notes": ["In r²SCAN an empty level lies only 0.12 eV above a filled one of the same spin, which can soften its modes too much."], "structure_in_r²SCAN": {"shape": "One Ag lies on a 4-fold site of Zn, with 4 O at 2.07 to 2.22 Å. One Na lies on a 4-fold site of Zn, with 4 O at 2.18 to 2.22 Å. Those two atoms are 3.04 Å apart.", "point_group": "Cs", "atoms_Å": {"Na#1": "0.000 0.000 0.000", "O#2": "-1.748 1.051 -0.766", "O#3": "1.757 1.037 -0.764", "O#4": "0.002 0.023 2.188", "O#5": "0.001 -2.151 -0.556", "Ag#6": "0.004 -1.637 -2.562", "O#7": "1.735 -2.822 -3.295", "O#8": "-1.726 -2.809 -3.280"}, "largest_force_left_eV/Å": 0.008}, "electrons_in_r²SCAN": {"net_spin_μB": 2, "moments_in_the_atoms'_spheres_μB": {"O#5": 0.25, "Ag#6": 0.41, "O#7": 0.2, "O#8": 0.2}, "least_gap_within_one_spin_at_the_k_point_eV": 0.12, "energies_of_other_net_spins_above_it_unrelaxed_eV": {"0 μB, with every electron paired (opposed spins weren't tried, and may lie lower)": 0.15, "4 μB": 2.34}}, "top_of_the_host's_phonon_bands_in_r²SCAN": "584 cm⁻¹, from the force constants of a perfect cell of 140 sites. Those lack the long-range field of the longest longitudinal optical waves, which may lie higher, or in a gap. Without that field a gap among the optical bands can also close, and a mode in it then isn't listed.", "local_modes": "In r²SCAN none was found about Na#1, whose motion is shared among the host's own modes, or only weakly localised.", "light_atoms_in_r²SCAN": [{"atom": "Na#1", "neighbours_Å": {"O#2": 2.179, "O#3": 2.179, "O#4": 2.188, "O#5": 2.222}, "principal_axes": [{"axis": "0.02 -0.41 0.91", "force_constant_eV/Å²": 6.82, "own_wavenumber_cm⁻¹": 284, "quartiles_cm⁻¹": [200, 260, 280]}, {"axis": "1.00 -0.02 -0.03", "force_constant_eV/Å²": 6.56, "own_wavenumber_cm⁻¹": 279, "quartiles_cm⁻¹": [190, 250, 280]}, {"axis": "0.03 0.91 0.41", "force_constant_eV/Å²": 5.95, "own_wavenumber_cm⁻¹": 265, "quartiles_cm⁻¹": [190, 250, 260]}]}], "own_wavenumber_of_Na#1_along_its_stiffest_axis": {"by_method_cm⁻¹": {"r²SCAN": 284, "HSE06": 282, "PBEsol": 270, "RPBE": 301}, "methods'_range_as_%_of_their_mean": 11.0}, "bonds_by_method_Å": {"mean from Na#1 to O#2, O#3, O#4 and O#5": {"r²SCAN": 2.192, "HSE06": 2.188, "PBEsol": 2.203, "RPBE": 2.176}}, "host_crystal": {"primitive_cell_Å": ["3.2354 0.0000 0.0000", "-1.6177 2.8020 0.0000", "0.0000 0.0000 5.2115"], "supercell_matrices": {"72 sites": [[-1, -3, -1], [1, 3, -1], [3, 0, -1]]}}, "run_times": ["r²SCAN relaxation, force constants and local modes, in VASP, in the small cell (72 atoms): 3,902 s on 16 vCPUs (AMD EPYC).", "HSE06 relaxation and displacements, in VASP, in the small cell (72 atoms): 12,579 s on 32 vCPUs (Intel Xeon).", "PBEsol relaxation and displacements, in VASP, in the small cell (72 atoms): 1,079 s on 16 vCPUs (AMD EPYC).", "RPBE relaxation and displacements, in VASP, in the small cell (72 atoms): 1,330 s on 16 vCPUs (Intel Xeon).", "r²SCAN single point at another spin, in VASP, in the small cell, 2 runs (72 atoms): 198 to 366 s each on 16 vCPUs (Intel Xeon)."]}